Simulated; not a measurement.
{"reaction": "Ir(MeCp)(cod) + OH → Ir(cyclo[C(CH2)CHCHCHCH])(cod) + H2O", "what": "Abstraction in the gas: OH takes H from C.", "abbreviations": {"MeCp": "methylcyclopentadienyl, C6H7", "cod": "1,5-cyclooctadiene, C8H12"}, "about": "One reaction of two uncharged molecules in the gas. The first is a precursor for atomic layer or chemical vapour deposition, a fragment of one or the product of its earlier exchanges, and the other a co-reactant, etchant, by-product or radical that it may meet. Such reactions run where doses overlap, and are only analogues of those on a surface. The reaction was listed by rule, so the same pair may react faster in another way, and its molecules may never have been made. Each is taken as a monomer, though some, such as BH3 and many of Al's, dimerise. Formulas show which atoms are joined, and no multiple bonds.", "method": {"program": "PySCF 2.15.1, in Gaussian basis sets with density fitting. Elements beyond Kr have scalar-relativistic core potentials, and lighter ones no relativity.", "search": "The learned potential OrbMol-v2 searched each molecule's shapes, conformers and spins. It sought the path from random guesses with the bonds half made, and by drawing the free molecules together, and followed each saddle down on both sides. Isomers of one complex are taken to interconvert freely.", "structures": "The lowest few forms of each molecule and the lowest path's saddles were relaxed in ωB97X-D3(BJ), in def2-TZVP with def2-SVP on C and H. So were that path's intermediates, and the reactants' complex and the deepest one where the potential binds them by over 34 kJ/mol, in one whole spin. That functional also gave the harmonic vibrations (by finite differences), the dipoles, the Mayer bond orders and the Hirshfeld charges, whose free atoms are spherical, spin-restricted Hartree–Fock ones.", "energies": "Single points on those structures in def2-TZVPD, with no counterpoise correction. ωB97M-V is the main method, and each molecule has the spin that is lowest in it. Open shells are unrestricted, and so is a singlet saddle, pair's complex or molecule with a partly filled d shell, where ωB97X-D3(BJ) finds that lower. Those states were tested for stability only in that functional, from which the others start. The d⁰ molecules of Cr, Ru and Os were tested too, unless a doubt says otherwise, but are taken as open shells only where all four functionals prefer that by 8 kJ/mol or more, since exact exchange favours it. Other singlet molecules are restricted and untested. r²SCAN has no exact exchange, and usually puts barriers too low. Spin–orbit coupling is left out, but for the levels of free O, OH and halogen atoms, which are from separate first-order PBE0 runs in our DFT code.", "thermal_terms": "Ideal gases at 1 bar, of rigid rotors with unscaled harmonic vibrations, each in one conformer. The entropy of modes under about 100 cm⁻¹ is damped by Grimme's formula. All the methods share these terms.", "rates": "Transition-state theory from the free reactants over each saddle, with Eckart's tunnelling. That is in series with their meeting, as hard spheres 5 Å across, and with the products' parting, by detailed balance with such a meeting (or for a single product, with its falling apart at kT/h). They're forward rates, in the limit of high pressure, with any complex in a steady state. An error of 10 kJ/mol changes one eightfold at 300 °C. The shared entropies' error can be tenfold too, and isn't in the spread."}, "known_errors": ["Against measurements on small molecules, ωB97M-V missed three of our five marks. Its reaction enthalpies are off by 7 kJ/mol on average (8%) in 27 cases with no transition metal, which passed, and by 20 (24%) in 14 with one, which missed. Its 16 rates of abstraction are off threefold on average, which passed. Its 12 other rates are off twentyfold, and their changes between like cases by 106%, which missed. The worst are its only two of transition metals: Ti(NMe2)4 with NH3 is ten million times too slow, for no known reason, and Fe(CO)4 with H2, which changes spin, 20,000 times too fast. Its 20 activation energies are off by 7 kJ/mol (42%), which missed. In that order CCSD(T), which lacks that Ti case, is off by 6%, 16%, elevenfold, eightfold and 21%. Four more cases have no calculated rate. Nearly all the rates are of silanes and germanes, and none is of Mo, W, Ru, Rh or Ir, nor of an exchange between centres, a silylation, an addition to an oxo or a transfer of O.", "In 47 random cases with a rate, most of them small, a separate search from other random starts gave one over ten times higher in 1 (2%), by 300,000 times, and over ten times lower in 2.", "DFT refines only the potential's lowest saddle for a stage, unless that fails. "], "molecules": {"Ir(MeCp)(cod)": {"spin": "singlet", "reacting_bonds": ["C–H 1.10 Å, order 0.96"], "charges_e": ["Ir +0.19", "C -0.11"], "dipole_D": 1.23, "symmetry_number": 1}, "OH": {"spin": "doublet", "dipole_D": 1.75, "symmetry_number": 1}, "Ir(cyclo[C(CH2)CHCHCHCH])(cod)": {"spin": "doublet", "charges_e": ["Ir +0.20"], "dipole_D": 0.55, "symmetry_number": 1}, "H2O": {"spin": "singlet", "reacting_bonds": ["O–H 0.96 Å, order 1.00"], "dipole_D": 2.05, "symmetry_number": 2}}, "reaction_enthalpy_at_298_K_kJ_mol": {"ωB97M-V": -102.9, "PW6B95-D3(BJ)": -110.7, "PBE0-D3(BJ)": -109.3, "r²SCAN-D4": -119.2, "range": "16.3 kJ/mol, 15% of their mean size", "signs": "agree"}, "of_which_zero_point_kJ_mol": -2.7, "reaction_entropy_at_298_K_J_mol_K": 5.4, "ωB97M-V_reaction_free_energy_at_1_bar_kJ_mol": {"100 °C": -104.9, "200 °C": -105.6, "300 °C": -106.3, "400 °C": -107.0}, "paths": [{"whole_spin": "doublet", "tries": 224, "path": "The lowest found. A lower one may exist.", "stages": [{"saddle_between": "the reactants' complex and the products' complex, by descents in DFT", "imaginary_mode_cm-1": "976i", "enthalpy_over_the_free_reactants_at_298_K_kJ_mol": {"ωB97M-V": -15.1, "PW6B95-D3(BJ)": -27.1, "PBE0-D3(BJ)": -31.2, "r²SCAN-D4": -47.9, "range": "32.8 kJ/mol, 108% of their mean size", "signs": "agree"}, "of_which_zero_point_kJ_mol": -3.4, "entropy_at_298_K_J_mol_K": -150.4, "parting": ["C–H 1.20 Å, order 0.71"], "forming": ["O–H 1.35 Å, order 0.34"], "charge_on_the_first_reactants_atoms_e": 0.14, "spin_on_them": 0.37, "structure_Å": "Ir 0.00 0.00 0.00; C 2.97 -0.29 1.61; H 3.39 -0.12 0.49; H 3.08 -1.36 1.80; H 3.67 0.30 2.22; C 1.57 0.19 1.68; C 0.42 -0.58 2.09; H 0.46 -1.62 2.43; C -0.74 0.26 2.09; H -1.74 -0.01 2.42; C -0.32 1.53 1.58; H -0.96 2.41 1.43; C 1.10 1.49 1.34; H 1.71 2.30 0.96; C -0.02 1.04 -1.83; H 0.22 2.10 -1.70; C -1.36 0.64 -1.47; H -2.00 1.43 -1.08; C -2.10 -0.48 -2.21; H -3.17 -0.23 -2.27; H -1.74 -0.53 -3.25; C -1.92 -1.82 -1.49; H -1.99 -2.67 -2.20; H -2.74 -1.96 -0.76; C -0.61 -1.87 -0.71; H -0.61 -2.62 0.09; C 0.67 -1.55 -1.27; H 1.53 -2.07 -0.84; C 0.85 -1.16 -2.74; H 1.82 -1.53 -3.10; H 0.09 -1.68 -3.35; C 0.77 0.36 -2.95; H 0.34 0.61 -3.93; H 1.78 0.78 -2.94; O 3.49 0.21 -0.81; H 2.51 0.21 -0.92"}], "lowest_complexes_found": [{"what": "the reactants' complex", "enthalpy_over_the_free_reactants_at_298_K_kJ_mol": {"ωB97M-V": -57.6, "PW6B95-D3(BJ)": -62.7, "PBE0-D3(BJ)": -60.5, "r²SCAN-D4": -88.4, "range": "30.8 kJ/mol, 46% of their mean size", "signs": "agree"}, "entropy_at_298_K_J_mol_K": -138.5, "parting": ["C–H 1.10 Å, order 0.93"], "forming": ["O–H 2.37 Å, order 0.03"], "other_bonds_between_the_two": ["Ir–O 2.14 Å, order 0.70"], "charge_on_the_first_reactants_atoms_e": 0.29, "spin_on_them": 0.83}]}], "rates": {"°C": [100, 200, 300, 400], "log10_rate_constant_cm3_per_molecule_and_s": {"ωB97M-V": [-12.2, -12.5, -12.7, -12.8], "PW6B95-D3(BJ)": [-10.5, -11.2, -11.6, -11.8], "PBE0-D3(BJ)": [-10.0, -10.7, -11.2, -11.5], "r²SCAN-D4": [-9.3, -9.4, -9.8, -10.2], "range": [2.9, 3.1, 2.9, 2.6]}, "ωB97M-V_log10_chance_per_collision": [-2.9, -3.3, -3.5, -3.6], "ωB97M-V_limited_at_300_°C_by": "a saddle", "ωB97M-V_tunnelling_factor_at_the_highest_saddle": [1.0, 1.0, 1.0, 1.0]}, "doubts": ["Some of these results are doubtful; see the notes after them."], "notes_on_the_results": {"doubts": ["Its highest saddle lies below the free reactants in electronic energy, where transition-state theory overstates the rate. No barrier was sought on the way into the complex before it."]}, "run_times": ["search over shapes, conformers and spins, with the learned potential OrbMol-v2, 2 runs (33 to 34 atoms): 148 to 167 s each on 16 vCPUs (Intel Xeon).", "ωB97X-D3(BJ) relaxations and vibrations, and single points in four functionals, in PySCF, 2 runs (33 to 34 atoms): 7,459 to 7,775 s each on 16 vCPUs (Intel Xeon).", "search over shapes, conformers and spins, with the learned potential OrbMol-v2, 2 runs (2 to 3 atoms): 9 to 13 s each on 4 vCPUs (Intel Xeon).", "ωB97X-D3(BJ) relaxations and vibrations, and single points in four functionals, in PySCF, 2 runs (2 to 3 atoms): 7 to 18 s each on 4 vCPUs (AMD EPYC).", "search for a reaction's path, with the learned potential OrbMol-v2, 2 runs (36 atoms): 1,680 to 3,766 s each on 16 vCPUs (AMD EPYC).", "ωB97X-D3(BJ) saddle search and vibrations, and single points in four functionals, in PySCF (36 atoms): 20,169 s on 16 vCPUs (AMD EPYC).", "ωB97X-D3(BJ) relaxation of a complex, its vibrations, and single points in four functionals, in PySCF (36 atoms): 19,498 s on 16 vCPUs (Intel Xeon)."]}